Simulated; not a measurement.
{"material": "P-3m1 Sc₂C(10-10) on I4/mmm Ca₄Bi₂O(001)", "family": "metals on semiconductors and insulators", "design": {"substrate": "Ca4Bi2O", "film": "Sc2C", "fit": 1}, "method": "One abrupt interface between two stoichiometric slabs in vacuum, at 0 K, with the film strained to the substrate. Each crystal was relaxed beforehand in r²SCAN+rVV10 in VASP. The learned potential PET-MAD ranked its faces and endings, and with D3 chose the arrangement, and but for a ferromagnet set the film's thinning and inner displacements and each slab's far face, which DFT holds as they are. r²SCAN+rVV10 in our DFT code (PAW, 480 eV, dipole correction) relaxed up to 6 Å on each side of the interface, and the same atoms of each slab alone, for up to three pairs of endings. The values are those of the pair with the highest work of separation less what its two cuts cost in the potential. Band edges are those of the unstrained bulk crystals in HSE06, plus any spin–orbit shift from r²SCAN in VASP, lined up by the atoms' potentials in each slab's middle, and followed to the interface along any field there.", "check_against_measurements": {"summary": "The barriers were compared with published measurements on 249 pairs, whatever face was measured and with a pair's two barriers related by its measured gap, and were 0.45 eV off for electrons and 0.53 for holes (root mean square), with the largest misses on wide gaps. Their differences between two substrates under one metal beat predicting none, though for electrons only narrowly without the gaps of over 5 eV, but those between two metals on one substrate didn't: they were 0.44 eV off against 0.38, though 70% of those measured at 0.2 eV or more had the right sign. The works were compared with those of 62 pairs, mostly from liquid drops on ceramics or glass and then raised by 28% (the median by which the solid metals' calculated surface energies exceed their liquids' measured surface tensions), and were 0.76 J/m² too high on average, most of all on nitrides, SiC and diamond, and their differences were worse than predicting none (1.04 against 0.54 J/m²). The dipole is unchecked. Where two metals' barriers were calculated to differ by 0.65 eV or more, the measured difference was typically a third of that, so a ranking of metals is the calculation's, and may not hold in real contacts. The 25 electron barriers that were calculated at 0.6 eV or less, with 1.5 eV or more for holes, were 0.5 eV too low on average. About a fifth of the library was added after this comparison: most of its magnets, ordered alloys and semimetals, every crystal of over 24 atoms, and those with Pr, Nd or a noble gas. Eleven electron barriers with those metals, seven of them Cr's, were then 0.77 eV off, or 0.43 without Cr on BN, which was 2.2 eV too low. Three more were stopped unfinished.", "properties": {"electron barrier": {"bar": "missed, with an error in a change of substrate of 0.63 eV, against a bar of 0.40 and 1.31 for predicting no change", "least_change_taken_as_resolved": "0.65 eV"}, "hole barrier": {"bar": "missed, with an error in a change of substrate of 0.80 eV, against a bar of 0.40 and 1.71 for predicting no change", "least_change_taken_as_resolved": "0.8 eV"}}, "failed": {"a barrier's change between two metals on one substrate": "an error of 0.44 eV, against a bar of 0.40 and 0.38 for predicting no change", "work of separation": "an error in a change of 1.04 J/m², against a bar of 0.45 and 0.54 for predicting no change"}}, "warnings": ["Nothing tests whether the two crystals would react, or whether this interface could be grown. Other faces, endings or oxygen contents can give very different values."], "substrate": {"formula": "Ca4Bi2O", "space_group": "I4/mmm", "lattice_lengths_A": [4.722, 4.722, 16.466], "face": "(001)", "cells_in_the_ending": 1, "outer_planes_before_relaxing": "Ca, Bi at 0.4 Å, Ca₂O at 2.7 Å", "hse06_gap_eV": 0.92, "spin_orbit_coupling_included": true, "bare_ionisation_energy_eV": 3.52, "bare_electron_affinity_eV": 2.6}, "film": {"formula": "Sc2C", "space_group": "P-3m1", "lattice_lengths_A": [3.322, 3.322, 5.645], "face": "(10-10)", "cells_in_the_ending": 1, "outer_planes_before_relaxing": "Sc, C at 1.0 Å, Sc at 1.9 Å, Sc at 2.9 Å", "bare_work_function_eV": 2.87}, "fit": "6 cells of Sc₂C(10-10) on 5 of Ca₄Bi₂O(001), with [1-210] along [1-10], in 111.5 Å² and 177 atoms; the film is strained by +0.5% and −1.4% in the plane and +0.2% along its normal", "values": {"electron_barrier_eV": 0.28, "hole_barrier_eV": 0.65, "work_of_separation_J_per_m2": 1.0, "shortest_distance_across_A": 2.61, "interface_dipole_eV": -0.01}, "standard_errors": {}, "definitions": {"electron_barrier_eV": "The substrate's conduction edge less the Fermi level.", "hole_barrier_eV": "The Fermi level less the substrate's valence edge.", "work_of_separation_J_per_m2": "The energy to part the interface into two relaxed slabs, with the film still strained.", "shortest_distance_across_A": "The shortest distance between an atom of the substrate and one of the film.", "interface_dipole_eV": "How far joining raises the film's levels against the substrate's, from where a common vacuum level puts them."}, "search": ["the learned potential PET-MAD, with D3's dispersion, relaxed 32 placings, and has a work of separation of 1.20 J/m² for this one", "Ca₄Bi₂O ends, before relaxing and in one cell of its face, in Ca, Bi at 0.4 Å, Ca₂O at 2.7 Å", "Sc₂C ends, before relaxing and in one cell of its face, in Sc, C at 1.0 Å, Sc at 1.9 Å, Sc at 2.9 Å"], "other_endings": [], "bonding": "shortest distance across 2.61 Å (C–Ca, the film's atom first); contacts within 1.17 times their covalent radii and 0.7 Å of both atoms' shortest: C–Ca 2.7 per nm² at 2.61–2.67 Å, Sc–Ca 5.4 per nm² at 3.18–3.36 Å, Sc–Bi 7.2 per nm² at 3.25–3.46 Å", "structure": {"cell_A": [[4.722, 4.722, 0.0], [-14.165, 9.444, 0.0], [0.0, 0.0, 48.0]], "symbols": "Ca Bi Ca Ca O Bi Ca Ca Bi Ca Ca O Bi Ca Ca Bi Ca Ca O Bi Ca Ca Bi Ca Ca O Bi Ca Ca Bi Ca Ca O Bi Ca Ca Bi Ca Ca O Bi Ca Ca Bi Ca Ca O Bi Ca Ca Bi Ca Ca O Bi Ca Ca Bi Ca Ca O Bi Ca Ca Bi Ca Ca O Bi Ca Ca Bi Ca Ca O Bi Ca Ca Bi Ca Ca O Bi Ca Ca Bi Ca Ca O Bi Ca Ca Bi Ca Ca O Bi Ca Ca Bi Ca Ca O Bi Ca Sc C Sc Sc C Sc Sc C Sc Sc C Sc Sc C Sc Sc C Sc Sc C Sc Sc C Sc Sc C Sc Sc C Sc Sc C Sc Sc C Sc Sc C Sc Sc C Sc Sc C Sc Sc C Sc Sc C Sc Sc C Sc Sc C Sc Sc C Sc Sc C Sc Sc C Sc Sc C Sc Sc C Sc", "substrate_atoms": 105, "positions_from_the_learned_potential_A": [[-9.45, 9.44, 6.96], [-7.09, 11.8, 7.1], [-7.09, 9.44, 9.49], [-9.44, 11.8, 9.49], [-9.44, 9.44, 9.42], [-7.08, 11.8, 11.81], [-9.44, 9.44, 12.18], [-7.08, 11.8, 15.04], [-9.44, 9.44, 15.41], [-9.44, 11.8, 17.72], [-7.08, 9.44, 17.72], [-7.08, 11.8, 17.72], [-9.44, 9.44, 20.04], [-7.08, 11.8, 20.41], [-9.44, 9.44, 23.27], [-7.08, 11.8, 23.64], [-7.11, 9.46, 25.84], [-9.46, 11.84, 26.01], [-9.41, 9.41, 26.04], [-7.16, 11.88, 28.27], [-9.22, 9.21, 28.56], [-4.72, 4.72, 6.96], [-2.37, 7.08, 7.1], [-2.36, 4.72, 9.49], [-4.72, 7.08, 9.49], [-4.72, 4.72, 9.42], [-2.36, 7.08, 11.81], [-4.72, 4.72, 12.18], [-2.36, 7.08, 15.04], [-4.72, 4.72, 15.41], [-4.72, 7.08, 17.72], [-2.36, 4.72, 17.72], [-2.36, 7.08, 17.72], [-4.72, 4.72, 20.04], [-2.36, 7.08, 20.41], [-4.72, 4.72, 23.27], [-2.36, 7.08, 23.64], [-2.41, 4.76, 25.91], [-4.7, 7.04, 25.95], [-4.72, 4.72, 25.7], [-2.41, 7.14, 28.47], [-4.63, 4.64, 29.2], [-4.72, 9.44, 6.96], [-7.09, 7.08, 7.1], [-2.36, 9.44, 9.49], [-9.44, 7.08, 9.49], [-4.72, 9.44, 9.42], [-7.08, 7.08, 11.81], [-4.72, 9.44, 12.18], [-7.08, 7.08, 15.04], [-4.72, 9.44, 15.41], [-9.44, 7.08, 17.72], [-2.36, 9.44, 17.72], [-7.08, 7.08, 17.72], [-4.72, 9.44, 20.04], [-7.08, 7.08, 20.41], [-4.72, 9.44, 23.27], [-7.08, 7.08, 23.64], [-7.04, 4.71, 25.95], [-9.46, 7.11, 25.84], [-4.74, 9.46, 26.02], [-6.99, 6.99, 28.33], [-4.88, 9.61, 28.32], [4.72, 4.72, 6.96], [2.36, 2.36, 7.1], [-11.81, 9.44, 9.49], [-0.0, 2.36, 9.49], [-9.44, 14.16, 9.42], [2.36, 2.36, 11.81], [0.0, 0.0, 12.18], [2.36, 2.36, 15.04], [0.0, 0.0, 15.41], [-0.0, 2.36, 17.72], [-11.8, 9.44, 17.72], [2.36, 2.36, 17.72], [0.0, 0.0, 20.04], [2.36, 2.36, 20.41], [0.0, 0.0, 23.27], [2.36, 2.36, 23.64], [-11.84, 9.46, 26.01], [0.02, 2.29, 25.89], [-0.01, 0.01, 25.67], [-11.69, 11.69, 28.54], [-0.48, 0.48, 29.53], [-0.0, 4.72, 6.96], [-2.37, 2.36, 7.1], [2.36, 4.72, 9.49], [-0.0, 7.08, 9.49], [-0.0, 4.72, 9.42], [-2.36, 2.36, 11.81], [-0.0, 4.72, 12.18], [-2.36, 2.36, 15.04], [-0.0, 4.72, 15.41], [0.0, 7.08, 17.72], [2.36, 4.72, 17.72], [-2.36, 2.36, 17.72], [-0.0, 4.72, 20.04], [-2.36, 2.36, 20.41], [-0.0, 4.72, 23.27], [-2.36, 2.36, 23.64], [2.43, 4.7, 25.89], [-0.04, 7.14, 25.9], [0.02, 4.7, 26.04], [-2.47, 2.47, 28.23], [0.1, 4.62, 28.31], [-0.45, 0.45, 41.04], [2.3, 4.78, 40.27], [-10.05, 10.06, 39.39], [3.06, 4.03, 38.3], [-1.39, 1.4, 37.41], [-8.95, 11.32, 36.46], [-0.54, 0.55, 35.47], [2.13, 4.96, 34.54], [-10.19, 10.2, 33.54], [2.88, 4.18, 32.55], [-1.53, 1.53, 31.68], [-9.06, 11.53, 30.8], [-5.95, 10.68, 41.04], [-7.93, 10.29, 40.27], [-6.11, 6.12, 39.39], [-7.17, 9.54, 38.3], [-6.9, 11.63, 37.41], [-5.01, 7.38, 36.46], [-6.07, 10.8, 35.43], [-8.13, 10.47, 34.5], [-6.25, 6.26, 33.6], [-7.32, 9.72, 32.46], [-7.11, 11.83, 31.77], [-5.04, 7.46, 30.87], [-2.02, 6.74, 41.04], [-3.99, 6.36, 40.27], [-2.18, 2.19, 39.39], [-3.23, 5.6, 38.3], [-2.96, 7.7, 37.41], [-1.08, 3.45, 36.46], [-2.13, 6.85, 35.47], [-4.2, 6.53, 34.56], [-2.32, 2.33, 33.67], [-3.36, 5.74, 32.63], [-3.12, 7.84, 31.84], [-1.36, 3.63, 31.04], [1.92, 2.81, 41.04], [-0.06, 2.42, 40.27], [-7.69, 12.42, 39.39], [0.7, 1.67, 38.3], [0.97, 3.76, 37.41], [-11.31, 8.96, 36.46], [1.82, 2.91, 35.46], [-0.23, 2.6, 34.53], [-7.86, 12.59, 33.64], [0.55, 1.85, 32.55], [0.69, 4.04, 31.65], [-11.53, 9.07, 30.8], [-8.32, 8.32, 41.04], [-10.29, 7.93, 40.27], [-3.75, 8.48, 39.39], [-9.53, 7.18, 38.3], [-9.26, 9.27, 37.41], [-7.37, 5.02, 36.46], [-8.43, 8.43, 35.42], [-10.46, 8.14, 34.5], [-3.92, 8.65, 33.67], [-9.71, 7.33, 32.45], [-9.45, 9.46, 31.44], [-7.46, 5.03, 30.86], [-4.38, 4.38, 41.04], [-1.63, 8.72, 40.27], [0.18, 4.55, 39.39], [-0.87, 7.96, 38.3], [-5.33, 5.34, 37.41], [1.28, 5.81, 36.46], [-4.48, 4.49, 35.48], [-1.81, 8.93, 34.56], [0.01, 4.72, 33.68], [-1.01, 8.08, 32.63], [-5.42, 5.42, 31.59], [1.09, 6.08, 31.05]], "relaxed_positions_A": [[-9.45, 9.44, 6.96], [-7.09, 11.8, 7.1], [-7.09, 9.44, 9.49], [-9.44, 11.8, 9.49], [-9.44, 9.44, 9.42], [-7.08, 11.8, 11.81], [-9.44, 9.44, 12.18], [-7.08, 11.8, 15.04], [-9.44, 9.44, 15.41], [-9.44, 11.8, 17.72], [-7.08, 9.44, 17.72], [-7.08, 11.8, 17.72], [-9.44, 9.44, 20.04], [-7.08, 11.8, 20.41], [-9.44, 9.44, 23.27], [-7.08, 11.8, 23.64], [-7.12, 9.46, 25.85], [-9.45, 11.82, 26.01], [-9.42, 9.42, 25.82], [-7.16, 11.88, 28.27], [-9.13, 9.13, 28.85], [-4.72, 4.72, 6.96], [-2.37, 7.08, 7.1], [-2.36, 4.72, 9.49], [-4.72, 7.08, 9.49], [-4.72, 4.72, 9.42], [-2.36, 7.08, 11.81], [-4.72, 4.72, 12.18], [-2.36, 7.08, 15.04], [-4.72, 4.72, 15.41], [-4.72, 7.08, 17.72], [-2.36, 4.72, 17.72], [-2.36, 7.08, 17.72], [-4.72, 4.72, 20.04], [-2.36, 7.08, 20.41], [-4.72, 4.72, 23.27], [-2.36, 7.08, 23.64], [-2.4, 4.74, 25.92], [-4.69, 7.03, 25.96], [-4.72, 4.72, 25.66], [-2.33, 7.05, 28.5], [-4.65, 4.66, 29.3], [-4.72, 9.44, 6.96], [-7.09, 7.08, 7.1], [-2.36, 9.44, 9.49], [-9.44, 7.08, 9.49], [-4.72, 9.44, 9.42], [-7.08, 7.08, 11.81], [-4.72, 9.44, 12.18], [-7.08, 7.08, 15.04], [-4.72, 9.44, 15.41], [-9.44, 7.08, 17.72], [-2.36, 9.44, 17.72], [-7.08, 7.08, 17.72], [-4.72, 9.44, 20.04], [-7.08, 7.08, 20.41], [-4.72, 9.44, 23.27], [-7.08, 7.08, 23.64], [-7.03, 4.69, 25.96], [-9.46, 7.12, 25.85], [-4.73, 9.45, 26.0], [-6.96, 6.96, 28.31], [-4.91, 9.63, 28.32], [4.72, 4.72, 6.96], [2.36, 2.36, 7.1], [-11.81, 9.44, 9.49], [-0.0, 2.36, 9.49], [-9.44, 14.16, 9.42], [2.36, 2.36, 11.81], [0.0, 0.0, 12.18], [2.36, 2.36, 15.04], [0.0, 0.0, 15.41], [0.0, 2.36, 17.72], [-11.8, 9.44, 17.72], [2.36, 2.36, 17.72], [0.0, 0.0, 20.04], [2.36, 2.36, 20.41], [0.0, 0.0, 23.27], [2.36, 2.36, 23.64], [-11.82, 9.45, 26.01], [0.03, 2.28, 25.89], [-0.0, 0.0, 25.65], [-11.67, 11.68, 28.54], [-0.53, 0.53, 29.53], [-0.0, 4.72, 6.96], [-2.37, 2.36, 7.1], [2.36, 4.72, 9.49], [-0.0, 7.08, 9.49], [-0.0, 4.72, 9.42], [-2.36, 2.36, 11.81], [0.0, 4.72, 12.18], [-2.36, 2.36, 15.04], [0.0, 4.72, 15.41], [0.0, 7.08, 17.72], [2.36, 4.72, 17.72], [-2.36, 2.36, 17.72], [0.0, 4.72, 20.04], [-2.36, 2.36, 20.41], [0.0, 4.72, 23.27], [-2.36, 2.36, 23.64], [2.44, 4.69, 25.89], [-0.02, 7.12, 25.92], [0.04, 4.68, 26.03], [-2.48, 2.48, 28.21], [0.16, 4.56, 28.34], [-0.43, 0.43, 41.08], [2.32, 4.76, 40.31], [-10.03, 10.03, 39.43], [3.08, 4.01, 38.35], [-1.37, 1.38, 37.45], [-8.93, 11.3, 36.51], [-0.56, 0.56, 35.48], [2.1, 4.98, 34.53], [-10.21, 10.22, 33.62], [2.83, 4.22, 32.53], [-1.58, 1.58, 31.68], [-9.1, 11.59, 30.86], [-5.94, 10.66, 41.08], [-7.91, 10.27, 40.31], [-6.1, 6.1, 39.43], [-7.15, 9.52, 38.35], [-6.88, 11.61, 37.45], [-5.0, 7.36, 36.51], [-6.07, 10.8, 35.46], [-8.15, 10.49, 34.52], [-6.28, 6.29, 33.69], [-7.35, 9.76, 32.49], [-7.16, 11.89, 31.82], [-5.12, 7.54, 30.93], [-2.0, 6.72, 41.08], [-3.98, 6.34, 40.31], [-2.16, 2.17, 39.43], [-3.22, 5.58, 38.35], [-2.95, 7.68, 37.45], [-1.06, 3.43, 36.51], [-2.12, 6.85, 35.48], [-4.21, 6.55, 34.58], [-2.36, 2.36, 33.72], [-3.41, 5.78, 32.64], [-3.17, 7.9, 31.88], [-1.44, 3.68, 31.05], [1.93, 2.79, 41.08], [-0.04, 2.4, 40.31], [-7.67, 12.4, 39.43], [0.72, 1.65, 38.35], [0.99, 3.74, 37.45], [-11.29, 8.94, 36.51], [1.81, 2.91, 35.45], [-0.26, 2.63, 34.53], [-7.89, 12.62, 33.71], [0.5, 1.9, 32.53], [0.63, 4.09, 31.61], [-11.58, 9.11, 30.86], [-8.3, 8.3, 41.08], [-10.27, 7.91, 40.31], [-3.74, 8.46, 39.43], [-9.51, 7.16, 38.35], [-9.24, 9.25, 37.45], [-7.36, 5.0, 36.51], [-8.42, 8.43, 35.44], [-10.48, 8.15, 34.52], [-3.95, 8.67, 33.74], [-9.76, 7.36, 32.49], [-9.48, 9.48, 31.47], [-7.53, 5.12, 30.94], [-4.36, 4.36, 41.08], [-1.61, 8.7, 40.31], [0.2, 4.53, 39.43], [-0.86, 7.94, 38.35], [-5.31, 5.31, 37.45], [1.3, 5.79, 36.51], [-4.48, 4.49, 35.51], [-1.82, 8.94, 34.58], [-0.01, 4.74, 33.7], [-1.06, 8.13, 32.64], [-5.49, 5.49, 31.62], [1.05, 6.17, 31.05]], "largest_force_eV_per_A": 0.059}, "notes_on_the_results": {"known_limit": "The crystals have begun to react or mix, which the values include, where atoms have lost at least half of their shortest bonds to their own crystal and are bonded to the other: 2 Ca of Ca₄Bi₂O (from O to C). Against measurements of liquid metals on crystals with a gap, this method's works of separation did worse than predicting no change. They are those of ideal, clean faces, and can be many times the measured ones, above all on diamond, SiC and nitrides. Our DFT code often warns that a k-mesh, which is shifted off Γ, lacks the crystal's symmetry. For 107 bulk crystals with that warning, the HSE06 gaps were within 0.1 eV of VASP's. Its effect on the slabs is untested."}, "run_times": ["structure search with the learned potential PET-MAD and D3 (177 atoms): 306 s on 16 vCPUs (AMD EPYC).", "r²SCAN+rVV10 potentials and edges of a bulk crystal in our DFT code (7 atoms): 9 s on 16 vCPUs (Intel Xeon).", "HSE06 band edges of a bulk crystal in our DFT code (7 atoms): 7 s on 16 vCPUs (AMD EPYC).", "r²SCAN+rVV10 relaxation of a slab in our DFT code, 2 runs (105 to 177 atoms): 265 to 1,235 s each on 16 vCPUs (AMD EPYC, Intel Xeon).", "r²SCAN+rVV10 single point of a slab in our DFT code (177 atoms): 254 s on 60 vCPUs (AMD EPYC).", "r²SCAN+rVV10 single point of a slab in our DFT code (105 atoms): 350 s on 16 vCPUs (Intel Xeon).", "r²SCAN+rVV10 relaxation of a slab in our DFT code (72 atoms): 317 s on 16 vCPUs (Intel Xeon).", "r²SCAN+rVV10 single point of a slab in our DFT code (72 atoms): 196 s on 16 vCPUs (AMD EPYC)."]}